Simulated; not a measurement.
{"subject": "Segregation of Sc to the Σ5 (210)[001] symmetric tilt boundary of Cu (fcc)", "series": ["Guests at the Σ5 (210)[001] symmetric tilt boundary of Cu (fcc), in which the guest changes", "Sc at the grain boundaries of Cu (fcc), in which the boundary changes", "Sc at the Σ5 (210)[001] symmetric tilt boundary of fcc metals, in which the host changes"], "method": "Plane-wave PAW r²SCAN, at a cutoff of 450 eV, with no spin–orbit coupling, zero-point energy or entropy. The periodic cell has 180 sites and one guest for every 0.86 nm² of the boundary, 8.8 Å from its images. Its size is fixed, and its second boundary, whose atoms are held, is 12.3 Å away. The learned potential PET-MAD proposed forms at the boundary from 20 starts. r²SCAN relaxed 6 of those forms, mostly the likeliest to be lowest. The perfect crystal, in a cell of 108 sites, was searched likewise. The starts had the guest both on sites and in holes, and an atom that it replaces goes to the perfect crystal. A guest beside a vacancy wasn't tried, and a large one may lie lower there. Relaxations ran to 0.015 eV/Å, looser than the program's default, on 4 k-points with a Gaussian smearing of 0.25 eV. Each energy is a single point on 27 k-points, at a smearing of 0.15 eV, with a search for lower electronic states, extrapolated to no smearing. In those the program solves a few k-points and interpolates to the rest, which isn't its default, and the search's trials take a coarser mesh. The other cells' meshes are about as dense. The other methods are such single points on r²SCAN's lowest structures, scaled to their own volume of Cu: PBEsol (360 eV, lengths × 0.9964) and RPBE (360 eV, lengths × 1.0269). Neighbours are an element's atoms up to 1.25 times as far as its nearest. A segregation energy is a form's energy less that of the guest's lowest form in the perfect crystal, so a negative one means that the boundary binds it. Whether the guest would dissolve or precipitate isn't tested.", "known_errors": "In our tests on 14 cases in metals, twice the area moved the lowest segregation energy by 0.04 eV on average (6% of the mean size, and at most 0.20 eV), and the change in the work of separation by 0.05 eV on average (5% of the mean size, and at most 0.39 eV). Harder searches on other potentials found a form over 0.05 eV lower, in the bulk or at the boundary, in none of 40 random cases, and on the faces in 1 of 40.", "lab_check": "This sort missed its lab check, of segregation energies in metals. Differences between guests' enthalpies in one metal were off by 0.43 eV, or 139% of their measured size. The median of three of our higher-energy boundaries stood for a polycrystal. Ours is the lowest site's energy at 0 K, while a measurement is made hot, and averages over many sites.", "clean_boundary": {"method": "r²SCAN", "crystal": "fcc", "sigma": 5, "disorientation_deg": 36.87, "energy_J_m2": 0.999, "excess_volume_A": 0.35, "work_of_separation_J_m2": 2.86, "roomiest_hole_radius_A": 2.02, "roomiest_hole_radius_in_the_bulk_A": 1.79, "repeat_in_coincidence_cells": 1, "found_by": "A search of 1,082 trials on interatomic potentials, ranked by the learned PET-MAD, varied the grains' slide, the boundary's number of atoms and its repeat, at the crystal's composition. r²SCAN relaxed the lowest candidates, and this is the lowest of those that ended soundly, or the simplest that ties with it."}, "in_the_perfect_crystal": [{"form": "in place of Cu", "r²SCAN": {"site_without_the_guest": {"neighbours": "12 Cu at a mean 2.53 Å", "Voronoi_volume_A3": 11.4}, "guest_to_neighbours_A": {"Cu": [2.61, 2.61, 2.61, 2.61, 2.61, 2.61, 2.62, 2.62, 2.62, 2.62, 2.62, 2.62]}, "guest_Voronoi_volume_A3": 12.6, "largest_move_of_the_host_A": 0.09, "guest_Bader_charge_e": 1.51}}], "at_the_boundary": [{"form": "in place of Cu, 1.7 Å from the plane", "such_places_per_nm2": 13.99, "r²SCAN": {"site_without_the_guest": {"neighbours": "11 Cu at a mean 2.55 Å", "Voronoi_volume_A3": 12.5}, "guest_off_that_site_A": 0.54, "guest_to_neighbours_A": {"Cu": [2.57, 2.57, 2.64, 2.67, 2.68, 2.73, 2.81, 2.82, 2.9, 2.91, 2.95, 3.06, 3.07, 3.08, 3.08]}, "guest_Voronoi_volume_A3": 14.7, "largest_move_of_the_host_A": 0.41, "guest_Bader_charge_e": 1.6, "segregation_energy_eV": -0.89}}, {"form": "in place of Cu, on the plane (the roomiest site)", "such_places_per_nm2": 7.0, "r²SCAN": {"site_without_the_guest": {"neighbours": "12 Cu at a mean 2.63 Å", "Voronoi_volume_A3": 13.3}, "guest_to_neighbours_A": {"Cu": [2.69, 2.69, 2.7, 2.7, 2.72, 2.72, 2.73, 2.73, 2.74, 2.74, 2.78, 2.78]}, "guest_Voronoi_volume_A3": 14.8, "largest_move_of_the_host_A": 0.16, "guest_Bader_charge_e": 1.59, "segregation_energy_eV": -0.82}}, {"form": "on a site of Cu, whose atom it has pushed into a hole, on the plane", "such_places_per_nm2": 7.0, "r²SCAN": {"site_without_the_guest": {"neighbours": "12 Cu at a mean 2.63 Å", "Voronoi_volume_A3": 13.3}, "guest_to_neighbours_A": {"Cu": [2.68, 2.68, 2.7, 2.7, 2.72, 2.75, 2.76, 2.78, 2.78, 2.81, 2.82, 2.84, 2.84]}, "guest_Voronoi_volume_A3": 14.9, "largest_move_of_the_host_but_for_the_pushed_atom_A": 0.4, "guest_Bader_charge_e": 1.61, "segregation_energy_eV": -0.78}}, {"form": "in place of Cu, 2.6 Å from the plane", "such_places_per_nm2": 13.99, "r²SCAN": {"site_without_the_guest": {"neighbours": "12 Cu at a mean 2.53 Å", "Voronoi_volume_A3": 11.5}, "guest_to_neighbours_A": {"Cu": [2.57, 2.59, 2.61, 2.62, 2.64, 2.64, 2.65, 2.66, 2.67, 2.68, 2.69, 2.7]}, "guest_Voronoi_volume_A3": 13.1, "largest_move_of_the_host_A": 0.21, "guest_Bader_charge_e": 1.53, "segregation_energy_eV": -0.2}}, {"form": "in place of Cu, 1.1 Å from the plane", "such_places_per_nm2": 13.99, "r²SCAN": {"site_without_the_guest": {"neighbours": "10 Cu at a mean 2.49 Å", "Voronoi_volume_A3": 11.8}, "guest_off_that_site_A": 0.38, "guest_to_neighbours_A": {"Cu": [2.36, 2.58, 2.58, 2.64, 2.67, 2.68, 2.69, 2.74, 2.81, 2.82]}, "guest_Voronoi_volume_A3": 14.3, "largest_move_of_the_host_A": 0.49, "guest_Bader_charge_e": 1.53, "segregation_energy_eV": -0.18}}, {"form": "in place of Cu, 3.4 Å from the plane (the tightest site)", "such_places_per_nm2": 13.99, "r²SCAN": {"site_without_the_guest": {"neighbours": "12 Cu at a mean 2.53 Å", "Voronoi_volume_A3": 11.4}, "guest_to_neighbours_A": {"Cu": [2.51, 2.59, 2.6, 2.6, 2.61, 2.62, 2.62, 2.62, 2.65, 2.66, 2.7, 2.7]}, "guest_Voronoi_volume_A3": 12.7, "largest_move_of_the_host_A": 0.17, "guest_Bader_charge_e": 1.51, "segregation_energy_eV": 0.05}}], "lowest_form": {"segregation_energy_eV": {"r²SCAN": -0.89, "PBEsol": -0.87, "RPBE": -0.74}, "agreement": "The methods agree on the sign. In r²SCAN, PBEsol and RPBE the boundary binds the guest. They span 0.15 eV, or 17% of the largest."}, "cohesion": {"method": "The cell is parted at the weakest cut that was found for the clean boundary (others may be as weak) by 13 Å of vacuum, with a dipole correction, and relaxed. The change in the work of separation is the guest's energy on the faces less that in its lowest form at the boundary (Rice and Wang's measure), so a positive one strengthens it and a negative one embrittles it. This is ideal brittle parting, with no plasticity, and it matters only as far as the guest gathers there. r²SCAN relaxed 3 of the potential's forms on the faces.", "lab_check": "This sort passed its lab check, of the sign of a guest's effect on cohesion in metals. Most of those measurements are loose, and the size of the change is unchecked.", "with_the_guest_in_its_lowest_form_on_or_just_under_either_face": {"form": "in place of Cu, 0.4 Å beyond the outermost plane of a face", "r²SCAN": {"site_without_the_guest": {"neighbours": "6 Cu at a mean 2.46 Å"}, "guest_off_that_site_A": 0.38, "guest_to_neighbours_A": {"Cu": [2.63, 2.63, 2.67, 2.67, 2.69, 2.71]}, "largest_move_of_the_host_A": 0.09, "guest_Bader_charge_e": 1.49, "change_in_work_function_eV": -0.59, "segregation_energy_eV": -0.7}, "change_in_work_of_separation_eV_per_guest": {"r²SCAN": 0.19, "PBEsol": 0.17, "RPBE": 0.48}, "at_this_coverage": {"r²SCAN": {"J_m2": 0.04, "percent_of_the_clean_work": 1.2}}, "agreement": "The methods agree on the sign. In r²SCAN, PBEsol and RPBE it raises the work of separation of the boundary. They span 0.31 eV, or 65% of the largest."}, "with_the_guest_left_where_that_cut_finds_it": {"form": "in place of Cu, 0.2 Å beneath the outermost plane of a face", "r²SCAN": {"site_without_the_guest": {"neighbours": "9 Cu at a mean 2.51 Å"}, "guest_off_that_site_A": 0.45, "guest_to_neighbours_A": {"Cu": [2.65, 2.67, 2.67, 2.68, 2.69, 2.73, 2.78, 2.79, 2.87]}, "largest_move_of_the_host_A": 0.34, "guest_Bader_charge_e": 1.55, "change_in_work_function_eV": -0.13, "segregation_energy_eV": -0.59}, "change_in_work_of_separation_eV_per_guest": {"r²SCAN": 0.29, "PBEsol": 0.28, "RPBE": 0.43}, "at_this_coverage": {"r²SCAN": {"J_m2": 0.05, "percent_of_the_clean_work": 1.9}}, "agreement": "The methods agree on the sign. In r²SCAN, PBEsol and RPBE it raises the work of this parting, which isn't the easiest. They span 0.15 eV, or 35% of the largest."}}, "structure": {"about": "The lowest form at the boundary, relaxed in r²SCAN, in Å, from the guest outwards. The boundary is normal to z.", "cell": [[10.727, 0.0, 0.0], [3.576, 7.995, 0.0], [0.0, 0.0, 24.686]], "atoms": "Sc 0.00 0.00 0.00; Cu -1.94 -1.68 0.04; Cu 1.97 -1.66 0.03; Cu -0.03 2.64 0.08; Cu -1.89 1.32 1.34; Cu 1.89 1.36 1.32; Cu 0.01 -2.36 -1.37; Cu 1.79 1.70 -1.34; Cu -1.78 1.72 -1.36; Cu -1.79 -0.68 -2.17; Cu 1.81 -0.67 -2.18; Cu 0.01 0.41 2.92; Cu 0.01 0.91 -2.92; Cu 0.03 -2.84 1.18; Cu 1.79 -1.12 2.25; Cu -1.77 -1.15 2.25; Cu -3.50 0.15 -0.41; Cu 3.53 0.15 -0.42; Cu 0.00 2.78 2.36; Cu 0.00 3.32 -2.22; Cu 0.01 -1.46 -3.75; Cu 0.00 -2.04 3.73; Cu -1.76 -3.95 -0.50; Cu 1.82 -3.92 -0.55; Cu -3.57 2.58 0.07; Cu 3.64 2.56 0.06; Cu -3.64 -2.32 -1.44; Cu 3.65 -2.30 -1.46; Cu -1.78 -3.08 -2.96; Cu 1.80 -3.06 -2.98; Cu -1.81 1.93 3.81; Cu 1.83 1.96 3.79; Cu -3.60 0.35 2.93; Cu 3.61 0.38 2.91; Cu -3.55 0.92 -2.95; Cu 3.58 0.91 -2.95; Cu 3.67 -2.94 1.23; Cu -3.68 -2.92 1.23; Cu 1.79 2.53 -3.76; Cu -1.77 2.52 -3.78; Cu -1.77 0.15 -4.57; Cu 1.79 0.15 -4.57; Cu 1.80 -3.55 2.90; Cu -1.76 -3.61 2.85; Cu -1.78 -0.45 4.59; Cu 1.80 -0.44 4.59; Cu -3.65 2.79 2.36; Cu 3.67 2.82 2.33; Cu -3.56 3.33 -2.23; Cu 3.60 3.31 -2.24; Cu -3.57 -1.46 -3.80; Cu 3.59 -1.46 -3.81; Cu 0.01 1.13 5.38; Cu -5.36 -1.40 0.05; Cu -3.55 -2.09 3.75; Cu 3.57 -2.06 3.76; Cu 5.39 1.10 1.21; Cu 0.01 1.76 -5.36; Cu 5.39 1.66 -1.37; Cu -5.35 -0.65 -2.23; Cu 0.02 3.55 4.62; Cu -5.36 -1.26 2.33; Cu 0.01 -3.85 -4.58; Cu -1.77 -2.24 -5.36; Cu 1.79 -2.23 -5.37; Cu 0.01 -0.62 -6.16; Cu 0.01 -1.28 6.16; Cu -1.77 -2.87 5.35; Cu 1.79 -2.85 5.37; Cu -3.58 1.12 5.39; Cu 3.59 1.12 5.38; Cu -5.39 -3.83 -0.51; Cu -3.56 1.76 -5.36; Cu 3.58 1.76 -5.35; Cu 3.60 3.57 4.61; Cu 5.36 1.92 3.81; Cu -3.59 3.56 4.63; Cu -5.35 -3.08 -3.03; Cu -3.55 -3.85 -4.59; Cu 3.58 -3.85 -4.60; Cu -1.78 2.72 6.19; Cu 1.81 2.72 6.19; Cu 5.38 2.52 -3.77; Cu 5.38 0.16 -4.59; Cu -5.36 -0.46 4.61; Cu -5.38 -3.67 2.96; Cu -3.56 -0.62 -6.18; Cu 3.58 -0.61 -6.18; Cu -1.78 0.31 6.99; Cu 1.80 0.31 6.99; Cu -3.56 -1.29 6.17; Cu 3.58 -1.28 6.18; Cu -1.77 3.38 -6.17; Cu 1.80 3.37 -6.17; Cu -1.77 0.99 -6.97; Cu 1.80 0.99 -6.98; Cu 0.01 -3.01 -6.98; Cu 0.01 -3.68 7.00; Cu -5.35 -2.23 -5.39; Cu 0.01 1.90 7.78; Cu -1.77 -1.41 -7.73; Cu 1.79 -1.41 -7.74; Cu -5.36 -2.87 5.38; Cu 0.01 2.59 -7.73; Cu -1.78 -2.10 7.76; Cu 1.79 -2.10 7.77; Cu -3.56 -3.01 -6.98; Cu 3.58 -3.00 -6.99; Cu 0.01 0.24 -8.57; Cu 0.01 -0.51 8.58; Cu 5.36 2.72 6.20; Cu -3.56 -3.69 7.00; Cu 3.58 -3.68 7.01; Cu -3.57 1.90 7.78; Cu 3.58 1.89 7.78; Cu 5.37 0.30 7.00; Cu 5.37 3.38 -6.17; Cu 5.37 0.99 -6.98; Cu -3.56 2.59 -7.73; Cu 3.59 2.58 -7.73; Cu -3.56 0.24 -8.57; Cu 3.59 0.24 -8.57; Cu -3.56 -0.51 8.58; Cu 3.58 -0.51 8.59; Cu -1.78 3.49 8.59; Cu 1.80 3.49 8.59; Cu -5.35 -1.41 -7.74; Cu -1.78 -3.76 -8.57; Cu 1.80 -3.76 -8.57; Cu -1.78 1.08 9.40; Cu 1.80 1.08 9.40; Cu -5.35 -2.10 7.77; Cu 0.01 -2.17 -9.46; Cu -1.78 1.82 -9.46; Cu 1.80 1.82 -9.46; Cu 0.01 -2.92 9.40; Cu -1.78 -0.59 -10.00; Cu 1.80 -0.59 -10.00; Cu -3.57 -2.17 -9.46; Cu 3.59 -2.17 -9.46; Cu -1.78 -1.35 10.15; Cu 1.80 -1.35 10.15; Cu -3.56 -2.92 9.40; Cu 3.59 -2.92 9.40; Cu 0.01 2.65 10.15; Cu 0.01 3.41 -10.00; Cu 5.37 3.49 8.60; Cu -5.35 -3.76 -8.57; Cu 5.37 1.08 9.40; Cu 0.01 0.28 10.99; Cu 5.37 1.82 -9.46; Cu -3.56 2.65 10.15; Cu 3.59 2.64 10.15; Cu -3.57 3.41 -10.00; Cu 3.59 3.41 -10.00; Cu 0.01 0.96 -11.13; Cu -5.35 -0.59 -10.00; Cu -5.35 -1.35 10.15; Cu -3.56 0.27 10.99; Cu 3.59 0.27 11.00; Cu -1.78 -3.04 -11.13; Cu 1.80 -3.04 -11.13; Cu -3.57 0.96 -11.13; Cu 3.59 0.96 -11.13; Cu -1.78 -3.72 11.00; Cu 1.80 -3.72 11.00; Cu 0.01 -2.17 11.88; Cu -1.78 1.82 11.88; Cu 1.80 1.82 11.88; Cu -1.78 -0.59 -12.26; Cu 1.80 -0.59 -12.26; Cu -3.57 -2.17 11.88; Cu 3.59 -2.17 11.88; Cu -5.35 -3.04 -11.13; Cu 0.01 3.41 -12.26; Cu -5.35 -3.72 11.00; Cu 5.37 1.82 11.88; Cu -3.57 3.41 -12.26; Cu 3.59 3.41 -12.26; Cu -5.35 -0.59 -12.26"}, "run_times": ["relaxations with the learned potential PET-MAD, which propose the guest's sites, 3 runs (108 to 180 atoms): 133 to 175 s each on 16 vCPUs (AMD EPYC, Intel Xeon).", "r²SCAN relaxation, 5 runs (108 to 180 atoms): 95 to 217 s each on 8 vCPUs (AMD EPYC).", "r²SCAN single point, with a search for lower electronic states, in the DFT code, 2 runs (108 atoms): 354 to 567 s each on 16 vCPUs (AMD EPYC, Intel Xeon).", "PBEsol stresses of the perfect crystal, for its lattice, in the DFT code (1 atoms): 4 s on 16 vCPUs (AMD EPYC).", "PBEsol single point, with a search for lower electronic states, in the DFT code, 2 runs (108 atoms): 319 to 653 s each on 8 vCPUs (AMD EPYC).", "RPBE stresses of the perfect crystal, for its lattice, in the DFT code (1 atoms): 5 s on 16 vCPUs (AMD EPYC).", "RPBE single point, with a search for lower electronic states, in the DFT code, 2 runs (108 atoms): 466 to 595 s each on 8 vCPUs (AMD EPYC, Intel Xeon).", "r²SCAN relaxation, 12 runs (180 to 181 atoms): 10 to 21 s each on one H200.", "r²SCAN relaxation (180 atoms): 18 s on one H100.", "r²SCAN single point, with a search for lower electronic states, in the DFT code, 9 runs (180 to 181 atoms): 58 to 126 s each on one H200.", "r²SCAN single point, with a search for lower electronic states, in the DFT code, 2 runs (180 atoms): 63 to 94 s each on one H100.", "PBEsol single point, with a search for lower electronic states, in the DFT code, 2 runs (180 atoms): 807 to 823 s each on 16 vCPUs (AMD EPYC, Intel Xeon).", "PBEsol single point, with a search for lower electronic states, in the DFT code, 3 runs (180 atoms): 28 to 43 s each on one H200.", "RPBE single point, with a search for lower electronic states, in the DFT code, 2 runs (180 atoms): 585 to 679 s each on 16 vCPUs (AMD EPYC, Intel Xeon).", "RPBE single point, with a search for lower electronic states, in the DFT code (180 atoms): 31 s on one H100.", "RPBE single point, with a search for lower electronic states, in the DFT code, 2 runs (180 atoms): 42 to 44 s each on one H200."]}